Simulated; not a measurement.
{"material": "P4/nmm BaHBr(001) on P-43m Cu₃NbS₄(110)", "family": "junctions of semiconductors and insulators", "design": {"substrate": "Cu3NbS4", "film": "BaHBr", "fit": 1}, "method": "One abrupt interface between two stoichiometric slabs in vacuum, at 0 K, with the film strained to the substrate. Indices are on the axes of each space group's standard setting. Each crystal was relaxed beforehand in r²SCAN+rVV10 in VASP. The learned potential PET-MAD ranked its faces and endings, and with D3 chose the arrangement, and but for magnetic metals and some other magnets set the film's thinning and inner displacements and each slab's far face, which DFT holds as they are. r²SCAN+rVV10 in our DFT code (PAW, 480 eV, dipole correction) relaxed up to 6 Å on each side of the interface, and the same atoms of each slab alone, for up to three pairs of endings. The values are those of the pair with the highest work of separation less the cost of its two cuts, which is the potential's less what the bare slabs gain in DFT. That pair's bare substrate is then looked up in a table, made once beforehand, of the slabs that this library's calculations relaxed for the same cut of that face. The lowest in the same cell and on the same k-mesh is taken, unless one on another mesh, or in a smaller cell that tiles this one, is clearly lower. Any with more paired anions is passed over. The table's slab is run as it stands, in this cell and on this k-mesh, and here it's 0.22 J/m² lower than the search's own. So the work of separation, the substrate's bare levels and the dipole are that slab's. The bare film is the search's own, and may not be its lowest. The film is then joined to that slab again, as it is wherever under 0.5 J/m² of work is left. On that build the new cell ends 0.12 J/m² above the first, so the first is reported, with none of its values from that build. The field that carries the joined cell's band edges to the interface is still fitted with the search's own slab. Band edges are those of the unstrained bulk crystals in HSE06, plus any spin–orbit shift, lined up by the atoms' potentials in each slab's middle, and followed to the interface along any field there. The spin–orbit shifts of Cu₃NbS₄ and BaHBr are from r²SCAN in VASP.", "check_against_measurements": {"summary": "The valence offsets were compared with published measurements on 103 pairs, whatever face was measured, and the conduction offsets on 40, many of them derived from measured gaps. They were 0.91 and 0.93 eV off (root mean square). Half of the valence offsets were within 0.38 eV, but 19 missed by over 1 eV, and the worst by 3.9 eV. Sorted afterwards, those with a face that is said to be made neutral by a partly filled plane, or with a warning of a field, did no better than predicting no change, and those with a gap of over 6 eV were about 1.2 eV off. The work and the dipole are unchecked. About a fifth of the library was added after this comparison: most of its magnets, ordered alloys and semimetals, every crystal of over 24 atoms, and those with Pr, Nd or a noble gas.", "properties": {"valence offset": {"bar": "missed, with a mean error in a change of 0.92 eV, against a bar of 0.35 and 1.76 for predicting no change", "least_change_taken_as_resolved": "0.95 eV"}, "conduction offset": {"bar": "missed, with a mean error in a change of 0.70 eV, against a bar of 0.35 and 1.42 for predicting no change", "least_change_taken_as_resolved": "0.95 eV"}}}, "warnings": ["Nothing tests how far the two crystals would react in time, or whether this interface could be grown. Other faces, endings or oxygen contents can give very different values."], "caution": "Some of these results are doubtful; see the notes after them.", "substrate": {"formula": "Cu3NbS4", "space_group": "P-43m", "lattice_lengths_A": [5.448, 5.448, 5.448], "face": "(110)", "cells_in_the_ending": 1, "outer_planes_before_relaxing": "CuS, CuNbS₂ at 1.9 Å (the cut goes through a plane of Cu₂S₂, and leaves it partly filled, with CuS)", "on_the_relaxed_bare_face": "each element's outermost atom lies at a depth of 0.0 Å for S, 1.7 Å for Nb and 1.9 Å for Cu", "hse06_gap_eV": 2.58, "r2scan_rvv10_gap_without_spin_orbit_coupling_eV": 1.81, "spin_orbit_coupling_included": true, "bare_ionisation_energy_eV": 7.5, "bare_electron_affinity_eV": 4.92}, "film": {"formula": "BaHBr", "space_group": "P4/nmm", "lattice_lengths_A": [4.518, 4.518, 7.338], "face": "(001)", "cells_in_the_ending": 1, "outer_planes_before_relaxing": "Br, Ba at 1.1 Å, H₂ at 2.5 Å", "on_the_relaxed_bare_face": "each element's outermost atom lies at a depth of 0.0 Å for Br, 1.1 Å for Ba and 2.5 Å for H", "note": "The lattice lengths are the unstrained crystal's, and the bare levels the strained film's.", "hse06_gap_eV": 4.08, "r2scan_rvv10_gap_without_spin_orbit_coupling_eV": 3.44, "spin_orbit_coupling_included": true, "bare_ionisation_energy_eV": 6.37, "bare_electron_affinity_eV": 2.29}, "fit": "6 cells of BaHBr(001) on 3 of Cu₃NbS₄(110), with [100] along [1-11], in 125.9 Å² and 228 atoms; the film is strained by +4.4% and −1.5% in the plane and −1.3% along its normal", "values": {"valence_offset_eV": -1.14, "conduction_offset_eV": 0.36, "work_of_separation_J_per_m2": 0.31, "shortest_distance_across_A": 2.31, "interface_dipole_eV": -2.27, "alignment": "straddling (type I), with the lower conduction edge in Cu₃NbS₄ and the higher valence edge in Cu₃NbS₄"}, "standard_errors": {}, "definitions": {"valence_offset_eV": "The film's valence edge less the substrate's.", "conduction_offset_eV": "The film's conduction edge less the substrate's.", "work_of_separation_J_per_m2": "The energy to part the interface into two relaxed slabs, with the film still strained.", "shortest_distance_across_A": "The shortest distance between an atom of the substrate and one of the film.", "interface_dipole_eV": "How far joining raises the film's levels against the substrate's, from where a common vacuum level puts them."}, "search": ["the learned potential PET-MAD, with D3's dispersion, relaxed 32 placings, and has a work of separation of 0.53 J/m² for this one, against its own bare slabs", "Cu₃NbS₄ ends, before relaxing and in one cell of its face, in CuS, CuNbS₂ at 1.9 Å (the cut goes through a plane of Cu₂S₂, and leaves it partly filled, with CuS)", "BaHBr ends, before relaxing and in one cell of its face, in Br, Ba at 1.1 Å, H₂ at 2.5 Å"], "other_endings": [], "bonding": "shortest distance across 2.31 Å (Br–Cu, the film's atom first); contacts within 1.17 times their covalent radii and 0.7 Å of both atoms' shortest: Br–Cu 3.2 per nm² at 2.31–2.94 Å, Ba–S 2.4 per nm² at 3.13–3.34 Å", "structure": {"cell_A": [[5.448, 7.704, 0.0], [-10.896, 7.704, 0.0], [0.0, 0.0, 53.76]], "symbols": "Cu S Cu Nb S S S Cu Cu S Cu Nb S S S Cu Cu S Cu Nb S S S Cu Cu S Cu Nb S S S Cu Cu S Cu Nb S S S Cu Cu S Cu Nb S S S Cu Cu S Cu Nb S S S Cu Cu S Cu Nb S S S Cu Cu S Cu Nb S S S Cu Cu S Cu Nb S S S Cu Cu S Cu Nb S S S Cu Cu S Cu Nb S S S Cu Cu S Cu Nb S S S Cu Cu S Cu Nb S S S Cu Cu S Cu Nb S S S Cu Br Ba H H Ba Br Br Ba H H Ba Br Br Ba H H Ba Br Br Ba H H Ba Br Br Ba H H Ba Br Br Ba H H Ba Br Br Ba H H Ba Br Br Ba H H Ba Br Br Ba H H Ba Br Br Ba H H Ba Br Br Ba H H Ba Br Br Ba H H Ba Br Br Ba H H Ba Br Br Ba H H Ba Br Br Ba H H Ba Br Br Ba H H Ba Br Br Ba H H Ba Br Br Ba H H Ba Br", "substrate_atoms": 120, "positions_from_the_learned_potential_A": [[-7.93, 5.98, 7.12], [-1.27, 11.9, 6.68], [-5.44, 11.64, 8.61], [-2.71, 11.55, 8.51], [-4.05, 13.51, 8.68], [-4.09, 9.74, 8.57], [-1.41, 11.52, 10.43], [-2.78, 9.63, 10.48], [-2.68, 13.44, 10.53], [-1.39, 7.7, 10.54], [-5.45, 7.7, 12.43], [-2.72, 7.7, 12.43], [-4.06, 9.59, 12.43], [-4.06, 13.52, 12.43], [-1.39, 7.7, 14.31], [-2.72, 13.48, 14.35], [-2.72, 9.63, 14.35], [-1.39, 11.56, 14.39], [-5.45, 11.56, 16.28], [-2.72, 11.56, 16.28], [-4.06, 13.44, 16.28], [-4.06, 9.67, 16.28], [-1.39, 11.56, 18.16], [-2.72, 9.63, 18.2], [-2.72, 13.48, 18.2], [-1.39, 7.7, 18.24], [-5.45, 7.7, 20.13], [-2.72, 7.7, 20.13], [-4.06, 9.59, 20.13], [-4.06, 13.52, 20.13], [-1.39, 7.71, 22.02], [-8.15, 5.77, 22.01], [-2.8, 9.62, 22.12], [-1.45, 11.54, 22.07], [-5.38, 11.63, 23.92], [-2.68, 11.64, 24.03], [-4.02, 13.55, 23.9], [-4.0, 9.77, 24.12], [-1.18, 12.02, 25.75], [-7.86, 6.2, 25.45], [2.97, 5.98, 7.12], [-6.72, 11.9, 6.68], [0.01, 3.94, 8.61], [-8.16, 11.55, 8.51], [1.4, 5.81, 8.68], [1.36, 2.04, 8.57], [-6.86, 11.52, 10.43], [-8.23, 9.63, 10.48], [2.77, 5.74, 10.53], [-6.84, 7.7, 10.54], [0.0, 0.0, 12.43], [-8.17, 7.7, 12.43], [-9.51, 9.59, 12.43], [1.39, 5.82, 12.43], [-6.84, 7.7, 14.31], [2.72, 5.78, 14.35], [-8.17, 9.63, 14.35], [-6.84, 11.56, 14.39], [0.0, 3.85, 16.28], [2.72, 3.85, 16.28], [1.39, 5.74, 16.28], [-9.51, 9.67, 16.28], [-6.84, 11.56, 18.16], [-8.17, 9.63, 18.2], [2.72, 5.78, 18.2], [-6.84, 7.7, 18.24], [0.0, 0.0, 20.13], [-8.17, 7.7, 20.13], [-9.51, 9.59, 20.13], [1.39, 5.82, 20.13], [-6.84, 7.71, 22.01], [2.72, 5.76, 22.07], [-8.22, 9.63, 22.09], [-6.86, 11.54, 22.15], [0.04, 3.83, 23.93], [-8.13, 11.54, 24.08], [1.42, 5.76, 24.03], [-9.47, 9.69, 24.05], [-6.64, 11.8, 25.86], [2.97, 5.95, 25.66], [-2.48, 5.98, 7.12], [-1.27, 4.19, 6.68], [-5.44, 3.94, 8.61], [-2.71, 3.85, 8.51], [-4.05, 5.81, 8.68], [1.36, 9.74, 8.57], [-1.41, 3.81, 10.43], [2.67, 9.63, 10.48], [-2.68, 5.74, 10.53], [4.06, 7.7, 10.54], [0.0, 7.7, 12.43], [2.72, 7.7, 12.43], [1.39, 9.59, 12.43], [-4.06, 5.82, 12.43], [4.06, 7.7, 14.31], [-2.72, 5.78, 14.35], [2.72, 9.63, 14.35], [-1.39, 3.85, 14.39], [0.0, 11.56, 16.28], [-2.72, 3.85, 16.28], [-4.06, 5.74, 16.28], [1.39, 9.67, 16.28], [-1.39, 3.85, 18.16], [2.72, 9.63, 18.2], [-2.72, 5.78, 18.2], [4.06, 7.7, 18.24], [0.0, 7.7, 20.13], [2.72, 7.7, 20.13], [1.39, 9.59, 20.13], [-4.06, 5.82, 20.13], [4.06, 7.7, 22.02], [-2.62, 5.73, 22.0], [2.72, 9.62, 22.01], [-1.34, 3.8, 22.07], [-5.41, 3.95, 23.81], [-2.72, 3.76, 23.92], [-3.96, 5.76, 23.89], [1.3, 9.7, 23.83], [-1.36, 3.81, 25.8], [-2.67, 5.63, 25.69], [-5.83, 5.88, 47.08], [0.07, 10.37, 45.94], [-1.75, 11.65, 44.55], [-4.02, 4.58, 44.55], [-5.84, 5.87, 43.16], [0.07, 10.36, 42.11], [-5.83, 5.87, 39.81], [0.07, 10.36, 38.75], [-1.75, 11.65, 37.34], [-4.02, 4.58, 37.34], [-5.83, 5.87, 35.93], [0.07, 10.36, 34.87], [-5.83, 5.87, 32.57], [0.07, 10.36, 31.42], [-1.77, 11.63, 30.05], [-4.01, 4.64, 30.08], [-5.9, 5.78, 28.56], [0.25, 10.14, 27.97], [-2.2, 3.31, 47.08], [3.7, 7.8, 45.94], [1.88, 9.08, 44.55], [-0.39, 2.01, 44.55], [-2.21, 3.3, 43.16], [3.7, 7.79, 42.11], [-2.2, 3.3, 39.81], [3.7, 7.79, 38.75], [1.88, 9.08, 37.34], [-0.38, 2.01, 37.34], [-2.2, 3.3, 35.93], [3.7, 7.79, 34.87], [-2.2, 3.3, 32.57], [3.72, 7.81, 31.61], [1.98, 9.01, 30.2], [-0.42, 1.94, 30.1], [-2.18, 3.29, 28.76], [3.48, 7.62, 27.31], [-9.46, 8.44, 47.08], [-3.56, 12.94, 45.94], [-5.38, 14.22, 44.55], [-7.65, 7.15, 44.55], [-9.47, 8.44, 43.16], [-3.56, 12.93, 42.11], [-9.46, 8.44, 39.81], [-3.56, 12.93, 38.75], [-5.38, 14.21, 37.34], [-7.65, 7.15, 37.34], [-9.46, 8.43, 35.93], [-3.56, 12.93, 34.87], [-9.46, 8.44, 32.57], [-3.56, 12.95, 31.43], [-5.42, 14.31, 30.15], [-7.63, 7.19, 30.04], [-9.5, 8.45, 28.61], [-3.78, 13.0, 27.89], [-3.11, 9.73, 47.08], [-2.66, 6.52, 45.94], [-4.47, 7.8, 44.55], [-1.3, 8.43, 44.55], [-3.11, 9.72, 43.16], [-2.65, 6.51, 42.11], [-3.11, 9.72, 39.81], [-2.65, 6.51, 38.75], [-4.47, 7.79, 37.34], [-1.29, 8.43, 37.34], [-3.11, 9.72, 35.93], [-2.65, 6.51, 34.87], [-3.11, 9.72, 32.57], [-2.71, 6.56, 31.48], [-4.54, 7.86, 29.93], [-1.4, 8.46, 30.11], [-3.05, 9.88, 28.46], [-2.65, 6.76, 27.72], [0.52, 7.16, 47.08], [0.98, 3.95, 45.94], [-0.84, 5.23, 44.55], [2.33, 5.87, 44.55], [0.52, 7.15, 43.16], [0.98, 3.94, 42.11], [0.52, 7.15, 39.81], [0.98, 3.94, 38.75], [-0.84, 5.23, 37.34], [2.34, 5.87, 37.34], [0.52, 7.15, 35.93], [0.98, 3.94, 34.87], [0.52, 7.15, 32.57], [0.98, 3.92, 31.47], [-0.9, 5.24, 30.18], [2.37, 5.95, 30.26], [0.54, 7.12, 28.89], [1.08, 4.0, 28.02], [-6.74, 12.3, 47.08], [-6.29, 9.08, 45.94], [-8.11, 10.37, 44.55], [-4.93, 11.0, 44.55], [-6.75, 12.29, 43.16], [-6.29, 9.08, 42.11], [-6.74, 12.29, 39.81], [-6.29, 9.08, 38.75], [-8.1, 10.36, 37.34], [-4.92, 11.0, 37.34], [-6.74, 12.29, 35.93], [-6.29, 9.08, 34.87], [-6.74, 12.29, 32.57], [-6.26, 9.04, 31.52], [-8.02, 10.24, 30.09], [-4.93, 10.88, 30.04], [-6.78, 12.35, 28.89], [-6.95, 8.11, 26.58]], "relaxed_positions_A": [[-7.93, 5.98, 7.12], [-1.27, 11.9, 6.68], [-5.44, 11.64, 8.61], [-2.71, 11.55, 8.51], [-4.05, 13.51, 8.68], [-4.09, 9.74, 8.57], [-1.41, 11.52, 10.43], [-2.78, 9.63, 10.48], [-2.68, 13.44, 10.53], [-1.39, 7.7, 10.54], [-5.45, 7.7, 12.43], [-2.72, 7.7, 12.43], [-4.06, 9.59, 12.43], [-4.06, 13.52, 12.43], [-1.39, 7.7, 14.31], [-2.72, 13.48, 14.35], [-2.72, 9.63, 14.35], [-1.39, 11.56, 14.39], [-5.45, 11.56, 16.28], [-2.72, 11.56, 16.28], [-4.06, 13.44, 16.28], [-4.06, 9.67, 16.28], [-1.39, 11.56, 18.16], [-2.72, 9.63, 18.2], [-2.72, 13.48, 18.2], [-1.39, 7.7, 18.24], [-5.45, 7.7, 20.13], [-2.72, 7.7, 20.13], [-4.06, 9.59, 20.13], [-4.06, 13.52, 20.13], [-1.38, 7.71, 22.02], [-8.15, 5.77, 22.02], [-2.78, 9.63, 22.11], [-1.44, 11.55, 22.06], [-5.4, 11.65, 23.91], [-2.69, 11.63, 24.01], [-4.01, 13.56, 23.9], [-4.04, 9.77, 24.05], [-1.22, 11.98, 25.75], [-7.87, 6.18, 25.47], [2.97, 5.98, 7.12], [-6.72, 11.9, 6.68], [0.01, 3.94, 8.61], [-8.16, 11.55, 8.51], [1.4, 5.81, 8.68], [1.36, 2.04, 8.57], [-6.86, 11.52, 10.43], [-8.23, 9.63, 10.48], [2.77, 5.74, 10.53], [-6.84, 7.7, 10.54], [0.0, 0.0, 12.43], [-8.17, 7.7, 12.43], [-9.51, 9.59, 12.43], [1.39, 5.82, 12.43], [-6.84, 7.7, 14.31], [2.72, 5.78, 14.35], [-8.17, 9.63, 14.35], [-6.84, 11.56, 14.39], [0.0, 3.85, 16.28], [2.72, 3.85, 16.28], [1.39, 5.74, 16.28], [-9.51, 9.67, 16.28], [-6.84, 11.56, 18.16], [-8.17, 9.63, 18.2], [2.72, 5.78, 18.2], [-6.84, 7.7, 18.24], [0.0, 0.0, 20.13], [-8.17, 7.7, 20.13], [-9.51, 9.59, 20.13], [1.39, 5.82, 20.13], [-6.83, 7.72, 22.01], [2.73, 5.76, 22.08], [-8.21, 9.64, 22.09], [-6.87, 11.55, 22.13], [0.03, 3.86, 23.9], [-8.14, 11.54, 24.08], [1.45, 5.78, 24.03], [-9.51, 9.71, 24.0], [-6.66, 11.8, 25.85], [2.99, 5.97, 25.67], [-2.48, 5.98, 7.12], [-1.27, 4.19, 6.68], [-5.44, 3.94, 8.61], [-2.71, 3.85, 8.51], [-4.05, 5.81, 8.68], [1.36, 9.74, 8.57], [-1.41, 3.81, 10.43], [2.67, 9.63, 10.48], [-2.68, 5.74, 10.53], [4.06, 7.7, 10.54], [0.0, 7.7, 12.43], [2.72, 7.7, 12.43], [1.39, 9.59, 12.43], [-4.06, 5.82, 12.43], [4.06, 7.7, 14.31], [-2.72, 5.78, 14.35], [2.72, 9.63, 14.35], [-1.39, 3.85, 14.39], [0.0, 11.56, 16.28], [-2.72, 3.85, 16.28], [-4.06, 5.74, 16.28], [1.39, 9.67, 16.28], [-1.39, 3.85, 18.16], [2.72, 9.63, 18.2], [-2.72, 5.78, 18.2], [4.06, 7.7, 18.24], [0.0, 7.7, 20.13], [2.72, 7.7, 20.13], [1.39, 9.59, 20.13], [-4.06, 5.82, 20.13], [4.06, 7.7, 22.02], [-2.64, 5.74, 22.01], [2.71, 9.61, 22.02], [-1.36, 3.81, 22.05], [-5.42, 3.93, 23.82], [-2.73, 3.77, 23.92], [-3.98, 5.76, 23.9], [1.3, 9.69, 23.85], [-1.36, 3.85, 25.77], [-2.68, 5.67, 25.7], [-5.83, 5.88, 47.12], [0.07, 10.37, 45.98], [-1.75, 11.65, 44.6], [-4.02, 4.58, 44.59], [-5.84, 5.87, 43.2], [0.07, 10.36, 42.15], [-5.83, 5.87, 39.86], [0.07, 10.36, 38.79], [-1.75, 11.65, 37.38], [-4.01, 4.58, 37.38], [-5.83, 5.87, 35.97], [0.07, 10.36, 34.91], [-5.83, 5.87, 32.62], [0.09, 10.35, 31.48], [-1.75, 11.64, 30.12], [-3.98, 4.65, 30.12], [-5.88, 5.79, 28.62], [0.25, 10.18, 27.99], [-2.2, 3.31, 47.12], [3.7, 7.8, 45.98], [1.88, 9.08, 44.6], [-0.39, 2.02, 44.59], [-2.2, 3.3, 43.2], [3.7, 7.79, 42.15], [-2.2, 3.3, 39.86], [3.7, 7.8, 38.79], [1.89, 9.08, 37.38], [-0.38, 2.02, 37.38], [-2.2, 3.3, 35.97], [3.7, 7.79, 34.91], [-2.2, 3.3, 32.62], [3.72, 7.81, 31.66], [2.0, 9.0, 30.21], [-0.42, 1.93, 30.13], [-2.17, 3.29, 28.8], [3.52, 7.64, 27.31], [-9.46, 8.45, 47.12], [-3.56, 12.94, 45.98], [-5.38, 14.22, 44.6], [-7.65, 7.15, 44.59], [-9.47, 8.44, 43.2], [-3.56, 12.93, 42.15], [-9.46, 8.44, 39.86], [-3.56, 12.93, 38.79], [-5.38, 14.22, 37.38], [-7.65, 7.15, 37.38], [-9.46, 8.44, 35.97], [-3.56, 12.93, 34.91], [-9.46, 8.44, 32.62], [-3.56, 12.95, 31.48], [-5.43, 14.31, 30.19], [-7.61, 7.19, 30.08], [-9.49, 8.43, 28.66], [-3.76, 12.97, 27.93], [-3.11, 9.73, 47.12], [-2.65, 6.52, 45.98], [-4.47, 7.8, 44.6], [-1.3, 8.44, 44.59], [-3.11, 9.72, 43.2], [-2.65, 6.51, 42.15], [-3.11, 9.72, 39.86], [-2.65, 6.51, 38.79], [-4.47, 7.8, 37.38], [-1.29, 8.44, 37.38], [-3.11, 9.72, 35.97], [-2.65, 6.51, 34.91], [-3.11, 9.72, 32.62], [-2.7, 6.55, 31.53], [-4.54, 7.88, 29.97], [-1.37, 8.44, 30.16], [-3.03, 9.85, 28.61], [-2.66, 6.75, 27.74], [0.53, 7.16, 47.12], [0.98, 3.95, 45.98], [-0.84, 5.23, 44.6], [2.34, 5.87, 44.59], [0.52, 7.15, 43.2], [0.98, 3.94, 42.15], [0.53, 7.15, 39.86], [0.98, 3.94, 38.79], [-0.84, 5.23, 37.38], [2.34, 5.87, 37.38], [0.53, 7.15, 35.97], [0.98, 3.94, 34.91], [0.53, 7.15, 32.62], [0.98, 3.91, 31.5], [-0.89, 5.25, 30.2], [2.37, 5.95, 30.28], [0.56, 7.13, 28.88], [1.08, 3.99, 28.03], [-6.74, 12.3, 47.12], [-6.29, 9.09, 45.98], [-8.1, 10.37, 44.6], [-4.93, 11.0, 44.59], [-6.74, 12.29, 43.2], [-6.28, 9.08, 42.15], [-6.74, 12.29, 39.86], [-6.28, 9.08, 38.79], [-8.1, 10.36, 37.38], [-4.92, 11.0, 37.38], [-6.74, 12.29, 35.97], [-6.28, 9.08, 34.91], [-6.74, 12.29, 32.62], [-6.26, 9.04, 31.59], [-8.01, 10.23, 30.11], [-4.94, 10.87, 30.09], [-6.77, 12.34, 28.93], [-6.96, 8.1, 26.57]], "largest_force_eV_per_A": 0.045}, "notes_on_the_results": {"warnings": ["Cu₃NbS₄'s bare levels, and so the dipole, are those of its partly filled plane, and may be far from a real surface's. So may the line-up, where the crystals hardly bond.", "The joined cell has rearranged, moving an atom of Br in BaHBr by 1.6 Å, and another search could end elsewhere.", "Alone, the slab of Cu₃NbS₄ has rearranged, moving an atom of Cu by 4.0 Å. Its bare levels are that slab's, and the work is measured against it.", "The comparison with measurements had each search's own bare slabs and joined cell, so it doesn't test a work that is found this way."]}, "run_times": ["structure search with the learned potential PET-MAD and D3 (228 atoms): 439 s on 16 vCPUs (AMD EPYC).", "r²SCAN+rVV10 potentials and edges of a bulk crystal in our DFT code, 2 runs (6 to 8 atoms): 4 to 8 s each on 16 vCPUs (AMD EPYC, Intel Xeon).", "HSE06 band edges of a bulk crystal in our DFT code, 2 runs (6 to 8 atoms): 5 to 28 s each on 16 vCPUs (AMD EPYC).", "r²SCAN+rVV10 relaxation of a slab in our DFT code, 3 runs (108 to 228 atoms): 54 to 805 s each on 16 vCPUs (AMD EPYC).", "r²SCAN+rVV10 single point of a slab in our DFT code, 3 runs (108 to 228 atoms): 51 to 267 s each on 16 vCPUs (AMD EPYC, Intel Xeon).", "r²SCAN+rVV10 single point of the table's slab in our DFT code (120 atoms): 50 s on 16 vCPUs (Intel Xeon).", "r²SCAN+rVV10 single point of a slab in our DFT code, 2 runs (228 atoms): 258 to 278 s each on 16 vCPUs (Intel Xeon).", "r²SCAN+rVV10 single point of a slab in our DFT code, 2 runs (108 to 120 atoms): 99 to 100 s each on 8 vCPUs (Intel Xeon).", "potentials and band edges of a bulk crystal in our DFT code, in r²SCAN+rVV10, 2 runs (6 to 8 atoms): 3 to 5 s each on 16 vCPUs (AMD EPYC, Intel Xeon).", "search of a film's placings with the learned potential PET-MAD and D3 (228 atoms): 169 s on 16 vCPUs (AMD EPYC).", "r²SCAN+rVV10 relaxation of a slab in our DFT code (228 atoms): 319 s on 32 vCPUs (AMD EPYC).", "HSE06 band edges of Cu₃NbS₄, at listed points and over the zone, in our DFT code (8 atoms): 17 s on 16 vCPUs (AMD EPYC).", "HSE06 band edges of BaHBr, at listed points and over the zone, in our DFT code (6 atoms): 10 s on 16 vCPUs (AMD EPYC)."]}